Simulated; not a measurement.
{"material": "amorphous Ge₁₉As₁₄Se₃₄.₈Te₃₂.₂", "family": "chalcogenide glasses", "design": {"Ge": 19, "As": 14, "Sb": 0, "Si": 0, "Ga": 0, "chalcogens": {"Se": 52, "Te": 48}}, "nominal_atomic_percent": {"Ge": 19, "As": 14, "Se": 34.84, "Te": 32.16}, "method": "One small cell of this glass, which a learned potential quenched from the melt. r²SCAN-D3 in the DFT code relaxed the atoms without spin, in a cell whose volume the potential had set, and HSE06 was run on the result. A gap lies between a cell's highest filled and lowest empty levels at Γ. The gap without tail states leaves about four orbitals per hundred atoms out of each band. The formation energy is from the elements' crystals, with no correction. The quench is many orders of magnitude faster than any real melt's, and the glass has no hydrogen or pores, so a deposited film may be denser or lighter. This composition may crystallise or unmix when it is really melted. In tests r²SCAN-D3 lowered the potential's resting cells by 20 to 75 meV/atom, so the potential's structures are approximate.", "check_against_measurements": "None of these values has been checked against measurements.", "atoms_in_the_cell": {"As": 12, "Ge": 15, "Se": 28, "Te": 26}, "shows_crystalline_order": false, "formation_energy_ev_per_atom": -0.008, "r2scan_gap_ev": 0.768, "r2scan_gap_without_tail_states_ev": 1.166, "hse06_gap_ev": 1.128, "hse06_gap_without_tail_states_ev": 1.593, "relaxation": {"converged": true, "steps": 18, "energy_change_ev": -2.578, "largest_force_left_ev_per_angstrom": 0.033}, "structure_from_the_learned_potential": {"cubic_cell_side_angstrom": 13.886, "positions_angstrom": {"As": [[10.909, 12.635, 4.488], [7.634, 3.346, 1.862], [13.53, 10.128, 2.731], [13.18, 13.626, 4.117], [7.285, 7.869, 4.917], [1.948, 0.332, 1.856], [12.007, 7.016, 4.569], [10.513, 8.767, 5.646], [10.786, 13.538, 0.895], [0.289, 3.986, 6.303], [2.298, 2.687, 10.388], [11.46, 2.563, 13.226]], "Ge": [[10.262, 4.962, 7.41], [0.387, 8.715, 11.844], [10.937, 6.889, 12.8], [6.222, 13.086, 11.024], [7.487, 4.193, 5.524], [7.163, 1.375, 8.152], [5.453, 9.075, 3.74], [5.567, 10.657, 7.166], [4.767, 0.82, 0.463], [1.083, 0.19, 8.01], [4.229, 9.733, 10.481], [4.394, 12.665, 8.029], [5.304, 11.056, 0.531], [8.967, 12.139, 8.374], [3.236, 8.568, 0.371]], "Se": [[0.347, 13.583, 10.228], [3.992, 12.205, 10.671], [6.447, 13.105, 13.534], [6.223, 1.456, 10.357], [7.36, 3.741, 7.876], [0.68, 11.677, 4.284], [5.901, 5.981, 5.38], [0.139, 8.255, 4.188], [5.34, 5.41, 11.071], [4.052, 10.024, 5.404], [7.954, 11.583, 10.477], [9.741, 4.619, 4.993], [6.591, 10.784, 2.505], [4.228, 0.346, 2.724], [12.801, 0.963, 0.605], [5.761, 8.933, 8.798], [1.522, 7.222, 13.328], [9.716, 8.761, 13.652], [2.222, 12.21, 7.134], [7.025, 5.682, 1.689], [0.055, 1.963, 10.812], [9.962, 0.452, 3.037], [12.402, 6.118, 0.641], [6.768, 2.507, 3.989], [9.39, 0.569, 8.098], [2.599, 0.646, 13.421], [9.507, 1.158, 13.368], [2.576, 2.037, 8.071]], "Te": [[9.257, 4.994, 12.107], [7.603, 6.577, 10.573], [12.849, 0.679, 6.589], [2.688, 11.05, 0.89], [12.817, 6.173, 7.001], [12.518, 10.069, 6.784], [8.66, 7.339, 2.691], [5.636, 3.199, 0.125], [7.946, 11.168, 6.173], [11.309, 11.108, 8.984], [5.556, 0.505, 6.346], [12.972, 3.656, 3.938], [10.909, 4.188, 1.401], [13.41, 10.837, 13.142], [9.394, 7.511, 7.755], [3.433, 3.552, 4.111], [2.298, 5.536, 5.594], [1.793, 9.147, 9.699], [10.896, 10.491, 2.906], [1.345, 3.065, 2.334], [12.314, 7.42, 10.685], [5.476, 8.888, 12.768], [4.054, 5.69, 8.88], [10.756, 10.757, 12.349], [3.861, 7.358, 2.563], [1.562, 5.144, 9.842]]}}, "structure_relaxed_by_dft": {"cubic_cell_side_angstrom": 13.886, "positions_angstrom": {"As": [[10.786, 12.864, 4.117], [7.793, 3.321, 1.843], [13.722, 10.154, 2.754], [13.106, 13.847, 4.06], [7.566, 7.8, 4.878], [1.946, 0.144, 1.699], [12.17, 7.13, 4.608], [10.486, 8.684, 5.683], [11.352, 13.684, 0.444], [0.489, 3.875, 6.208], [1.747, 2.68, 10.367], [11.864, 2.961, 13.083]], "Ge": [[10.626, 4.925, 7.662], [0.256, 8.744, 12.079], [10.658, 7.05, 12.833], [5.97, 12.974, 11.097], [7.803, 4.093, 5.556], [7.042, 1.325, 8.124], [5.752, 9.167, 3.798], [5.389, 10.909, 7.315], [4.872, 0.713, 0.54], [0.897, 0.061, 8.014], [4.138, 9.681, 10.627], [4.225, 13.063, 8.208], [5.301, 11.111, 0.944], [8.882, 12.024, 8.595], [3.073, 8.817, 0.449]], "Se": [[13.819, 13.726, 10.221], [3.775, 12.034, 10.903], [6.533, 13.043, 13.533], [6.017, 1.332, 10.364], [7.42, 3.669, 7.908], [0.694, 11.948, 4.168], [6.216, 5.91, 5.432], [0.281, 8.454, 4.461], [5.306, 5.637, 11.195], [4.253, 10.261, 5.273], [7.522, 11.337, 10.473], [10.084, 4.505, 5.245], [7.103, 10.703, 2.524], [4.182, 13.657, 2.631], [13.267, 1.332, 0.362], [5.216, 8.874, 8.686], [1.384, 7.316, 13.644], [9.369, 8.946, 13.547], [2.145, 12.143, 7.229], [6.791, 5.521, 1.859], [13.29, 2.127, 10.193], [10.005, 0.476, 2.312], [12.076, 6.33, 0.764], [7.27, 2.336, 4.024], [9.243, 0.48, 8.405], [2.749, 0.828, 13.37], [10.203, 1.24, 12.732], [2.44, 1.886, 8.187]], "Te": [[9.103, 5.042, 12.205], [7.54, 6.642, 10.48], [12.664, 0.617, 6.61], [2.186, 11.227, 0.256], [13.048, 6.118, 6.893], [11.918, 10.754, 6.508], [8.623, 7.116, 2.54], [5.601, 3.121, 0.337], [7.866, 11.058, 6.436], [11.102, 10.792, 9.153], [5.582, 0.508, 6.173], [13.43, 3.743, 3.704], [10.777, 4.21, 1.29], [13.195, 10.9, 13.206], [9.623, 7.405, 7.829], [3.52, 2.61, 4.592], [2.812, 5.0, 5.718], [1.685, 9.134, 9.954], [11.117, 10.647, 2.742], [1.809, 3.004, 2.324], [12.269, 7.448, 10.834], [5.302, 8.837, 12.863], [4.25, 4.999, 8.868], [10.436, 10.899, 12.317], [3.962, 7.639, 2.571], [1.701, 5.276, 9.846]]}}, "run_times": ["a learned potential's quench at 0.5 K/ps in LAMMPS, 4 melts to a run, 4 runs (399 to 401 atoms): 6,131 to 7,437 s each on 4 vCPUs (AMD EPYC).", "a learned potential's quench of 6 small cells in LAMMPS (81 atoms): 298 s on 4 vCPUs (AMD EPYC).", "r²SCAN-D3 relaxation, 6 runs (77 to 81 atoms): 130 to 451 s each on 16 vCPUs (AMD EPYC, Intel Xeon).", "r²SCAN-D3 single point, 6 runs (77 to 81 atoms): 10 to 27 s each on 16 vCPUs (AMD EPYC, Intel Xeon).", "HSE06 single point, 6 runs (77 to 81 atoms): 28 to 86 s each on 16 vCPUs (AMD EPYC, Intel Xeon)."]}